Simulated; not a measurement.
{"material": "Cmcm ZrSi(010) on Pm-3m SrTiO₃(100)", "family": "metals on semiconductors and insulators", "design": {"substrate": "SrTiO3", "film": "ZrSi", "fit": 1}, "method": "One abrupt interface between two stoichiometric slabs in vacuum, at 0 K, with the film strained to the substrate. Indices are on the axes of each space group's standard setting. Each crystal was relaxed beforehand in r²SCAN+rVV10 in VASP. The learned potential PET-MAD ranked its faces and endings, and with D3 chose the arrangement, and but for magnetic metals and some other magnets set the film's thinning and inner displacements and each slab's far face, which DFT holds as they are. r²SCAN+rVV10 in our DFT code (PAW, 480 eV, dipole correction) relaxed up to 6 Å on each side of the interface, and the same atoms of each slab alone, for up to three pairs of endings. The values are those of the pair with the highest work of separation less the cost of its two cuts, which is the potential's less what the bare slabs gain in DFT. Band edges are those of the unstrained bulk crystals in HSE06, plus any spin–orbit shift from r²SCAN in VASP, lined up by the atoms' potentials in each slab's middle, and followed to the interface along any field there.", "check_against_measurements": {"summary": "The barriers were compared with published measurements on 249 pairs, whatever face was measured and with a pair's two barriers related by its measured gap, and were 0.45 eV off for electrons and 0.53 for holes (root mean square), with the largest misses on wide gaps. Their differences between two substrates under one metal beat predicting none, though for electrons only narrowly without the gaps of over 5 eV, but those between two metals on one substrate didn't: they were 0.44 eV off against 0.38, though 70% of those measured at 0.2 eV or more had the right sign. The works were compared with those of 62 pairs, mostly from liquid drops on ceramics or glass and then raised by 28% (the median by which the solid metals' calculated surface energies exceed their liquids' measured surface tensions), and were 0.76 J/m² too high on average, most of all on nitrides, SiC and diamond, and their differences were worse than predicting none (1.04 against 0.54 J/m²). The dipole is unchecked. Where two metals' barriers were calculated to differ by 0.65 eV or more, the measured difference was typically a third of that, so a ranking of metals is the calculation's, and may not hold in real contacts. The 25 electron barriers that were calculated at 0.6 eV or less, with 1.5 eV or more for holes, were 0.5 eV too low on average. About a fifth of the library was added after this comparison: most of its magnets, ordered alloys and semimetals, every crystal of over 24 atoms, and those with Pr, Nd or a noble gas. Eleven electron barriers with those metals, seven of them Cr's, were then 0.77 eV off, or 0.43 without Cr on BN, which was 2.2 eV too low. Three more were stopped unfinished.", "properties": {"electron barrier": {"bar": "missed, with an error in a change of substrate of 0.63 eV, against a bar of 0.40 and 1.31 for predicting no change", "least_change_taken_as_resolved": "0.65 eV"}, "hole barrier": {"bar": "missed, with an error in a change of substrate of 0.80 eV, against a bar of 0.40 and 1.71 for predicting no change", "least_change_taken_as_resolved": "0.8 eV"}}, "failed": {"a barrier's change between two metals on one substrate": "an error of 0.44 eV, against a bar of 0.40 and 0.38 for predicting no change", "work of separation": "an error in a change of 1.04 J/m², against a bar of 0.45 and 0.54 for predicting no change"}}, "known_limit": "Against measurements of liquid metals on crystals with a gap, this method's works of separation did worse than predicting no change. They are those of ideal, clean faces, and can be many times the measured ones, above all on diamond, SiC and nitrides.", "warnings": ["Nothing tests how far the two crystals would react in time, or whether this interface could be grown. Other faces, endings or oxygen contents can give very different values."], "caution": "Some of these results are doubtful; see the notes after them.", "substrate": {"formula": "SrTiO3", "space_group": "Pm-3m", "lattice_lengths_A": [3.902, 3.902, 3.902], "face": "(100)", "cells_in_the_ending": 1, "outer_planes_before_relaxing": "TiO₂, SrO at 2.0 Å", "on_the_relaxed_bare_face": "each element's outermost atom lies at a depth of 0.0 Å for O, 0.1 Å for Ti and 1.8 Å for Sr", "hse06_gap_eV": 3.34, "r2scan_rvv10_gap_without_spin_orbit_coupling_eV": 2.27, "spin_orbit_coupling_included": true, "bare_ionisation_energy_eV": 7.16, "bare_electron_affinity_eV": 3.82}, "film": {"formula": "ZrSi", "space_group": "Cmcm", "lattice_lengths_A": [3.763, 9.933, 3.751], "face": "(010)", "cells_in_the_ending": 1, "outer_planes_before_relaxing": "Si, Zr at 0.7 Å, Zr at 2.7 Å", "on_the_relaxed_bare_face": "each element's outermost atom lies at a depth of 0.0 Å for Si and 0.5 Å for Zr", "note": "The lattice lengths are the unstrained crystal's, and the bare levels the strained film's.", "bare_work_function_eV": 4.55}, "fit": "1 cell of ZrSi(010) on 1 of SrTiO₃(100), with [100] along [010], in 15.2 Å² and 37 atoms; the film is strained by +4.0% and +3.7% in the plane and −1.4% along its normal", "values": {"electron_barrier_eV": 0.33, "hole_barrier_eV": 3.01, "work_of_separation_J_per_m2": 1.95, "shortest_distance_across_A": 1.86, "interface_dipole_eV": 0.41}, "standard_errors": {"electron_barrier_eV": 0.2, "hole_barrier_eV": 0.2, "interface_dipole_eV": 0.2}, "definitions": {"electron_barrier_eV": "The substrate's conduction edge less the Fermi level.", "hole_barrier_eV": "The Fermi level less the substrate's valence edge.", "work_of_separation_J_per_m2": "The energy to part the interface into two relaxed slabs, with the film still strained.", "shortest_distance_across_A": "The shortest distance between an atom of the substrate and one of the film.", "interface_dipole_eV": "How far joining raises the film's levels against the substrate's, from where a common vacuum level puts them.", "standard_errors": "Rough allowances for tied endings, a field in a slab, charge in r²SCAN's bands or a semimetal's gap on the k-mesh. They aren't statistical, and leave out the method's own error."}, "search": ["the learned potential PET-MAD, with D3's dispersion, relaxed 32 placings of 2 pairs of endings, and has a work of separation of 2.06 J/m² for this one", "SrTiO₃ ends, before relaxing and in one cell of its face, in TiO₂, SrO at 2.0 Å", "ZrSi ends, before relaxing and in one cell of its face, in Si, Zr at 0.7 Å, Zr at 2.7 Å"], "other_endings": ["in the same DFT with SrTiO₃ ending in SrO, TiO₂ at 2.0 Å, which ranks 0.62 J/m² behind: electron barrier 0.17 eV, hole barrier 3.17 eV, dipole +3.12 eV and work of separation 1.34 J/m², with a bare ionisation energy of 4.60 eV for SrTiO₃ and Zr–O nearest across (its joined cell's furthest atom, of Zr, moved 0.73 Å; less sure, for charge in r²SCAN's own bands)"], "bonding": "shortest distance across 1.86 Å (Si–O, the film's atom first); contacts within 1.17 times their covalent radii and 0.7 Å of both atoms' shortest: Si–O 6.6 per nm² at 1.86 Å, Zr–O 6.6 per nm² at 2.32 Å", "structure": {"cell_A": [[3.902, 0.0, 0.0], [0.0, 3.902, 0.0], [0.0, 0.0, 46.08]], "symbols": "Sr O Ti O O Sr O Ti O O Sr O Ti O O Sr O Ti O O Sr O Ti O O Si Zr Zr Si Si Zr Zr Si Si Zr Zr Si", "substrate_atoms": 25, "positions_from_the_learned_potential_A": [[0.0, 0.0, 7.07], [1.95, 1.95, 6.87], [1.95, 1.95, 8.77], [3.9, 1.95, 8.81], [1.95, 3.9, 8.81], [0.0, 0.0, 10.82], [1.95, 1.95, 10.78], [1.95, 1.95, 12.71], [0.0, 1.95, 12.71], [1.95, 0.0, 12.71], [0.0, 0.0, 14.66], [1.95, 1.95, 14.66], [1.95, 1.95, 16.61], [0.0, 1.95, 16.61], [1.95, 0.0, 16.61], [0.0, 0.0, 18.57], [1.95, 1.95, 18.57], [1.95, 1.96, 20.5], [0.0, 1.95, 20.52], [1.95, 3.9, 20.53], [3.9, 0.0, 22.41], [1.95, 1.95, 22.46], [1.95, 1.95, 24.41], [0.0, 1.95, 24.36], [1.95, 3.9, 24.53], [1.95, 3.9, 39.21], [3.9, 1.95, 38.76], [1.95, 0.0, 36.54], [0.0, 1.95, 36.0], [0.0, 3.9, 34.44], [1.95, 1.95, 33.81], [0.0, 0.0, 31.71], [1.95, 1.95, 31.08], [1.95, 0.0, 29.54], [0.0, 1.95, 28.96], [1.95, 3.9, 26.79], [0.01, 1.95, 26.19]], "relaxed_positions_A": [[0.0, 0.0, 7.07], [1.95, 1.95, 6.87], [1.95, 1.95, 8.77], [3.9, 1.95, 8.81], [1.95, 3.9, 8.81], [0.0, 0.0, 10.82], [1.95, 1.95, 10.78], [1.95, 1.95, 12.71], [0.0, 1.95, 12.71], [1.95, 0.0, 12.71], [0.0, 0.0, 14.66], [1.95, 1.95, 14.66], [1.95, 1.95, 16.61], [0.0, 1.95, 16.61], [1.95, 0.0, 16.61], [0.0, 0.0, 18.57], [1.95, 1.95, 18.57], [1.95, 1.95, 20.51], [0.0, 1.95, 20.52], [1.95, 3.9, 20.52], [3.9, 0.0, 22.45], [1.95, 1.95, 22.46], [1.95, 1.95, 24.4], [0.0, 1.95, 24.36], [1.95, 3.9, 24.49], [1.95, 3.9, 39.27], [3.9, 1.95, 38.82], [1.95, 0.0, 36.6], [0.0, 1.95, 36.06], [0.0, 3.9, 34.5], [1.95, 1.95, 33.87], [0.0, 0.0, 31.76], [1.95, 1.95, 31.14], [1.95, 0.0, 29.57], [0.0, 1.95, 29.02], [1.95, 3.9, 26.81], [0.0, 1.95, 26.21]], "largest_force_eV_per_A": 0.015}, "notes_on_the_results": {"warnings": ["The Fermi level has reached r²SCAN's own conduction band, whose carriers hold it back, so the barriers are less sure. The edges are read just behind the relaxed atoms."]}, "run_times": ["structure search with the learned potential PET-MAD and D3 (37 atoms): 96 s on 16 vCPUs (Intel Xeon).", "r²SCAN+rVV10 potentials and edges of a bulk crystal in our DFT code (5 atoms): 4 s on 16 vCPUs (AMD EPYC).", "HSE06 band edges of a bulk crystal in our DFT code (5 atoms): 5 s on 16 vCPUs (Intel Xeon).", "r²SCAN+rVV10 relaxation of a slab in our DFT code, 5 runs (12 to 37 atoms): 23 to 102 s each on 16 vCPUs (AMD EPYC).", "r²SCAN+rVV10 single point of a slab in our DFT code, 5 runs (12 to 37 atoms): 12 to 65 s each on 16 vCPUs (AMD EPYC)."]}